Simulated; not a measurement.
{"subject": "a clean grain boundary", "material": "ZrN (rock salt)", "boundary": "Σ67 (337)[1-10] symmetric tilt boundary", "method": "Plane-wave PAW DFT in our DFT code, at 0 K, without vibrations or spin–orbit coupling. The cell is a periodic bicrystal of 88 atoms, with two equivalent boundaries about 13 Å apart. r²SCAN relaxed its atoms (to 0.01 eV/Å, from a shaken start in place of the program's test for saddles) and its third vector, with the other two held at r²SCAN's bulk lattice. The boundary's energy is the bicrystal's excess over the perfect crystal, on the same k-points in the plane. The work of separation is the energy to part one boundary into two faces in the same repeat, so it has no plastic work and no larger reconstruction. The faces are as the cut leaves them, and may keep part of the boundary. r²SCAN relaxed the faces on a coarser mesh, and their energy is on the bicrystal's. The values in PBEsol and RPBE are single points on r²SCAN's structures, scaled evenly to each method's own bulk volume. The bicrystal's mesh has 78 k-points, a Gaussian smearing of 0.15 eV is extrapolated to none, and the smooth cutoff's middle is 510 eV in r²SCAN, 480 eV in PBEsol and 480 eV in RPBE. The search for lower electronic states was on for these energies.", "search": "Potentials only proposed the structures. 5,370 trials, many with annealing, varied the grains' slide and the boundary's number of atoms, in repeats of up to 2 coincidence cells, at the crystal's own composition. Most ran on the learned potential NEP89, and the learned potential PET-MAD ranked the best. The first two searches, which were independent, did not end on the same energy. r²SCAN relaxed 5 candidates, and this is the lowest that ended soundly, or the simplest within 0.003 J/m² plus 0.7% of it. The cut is the weakest that the potential found among 75 flat and wavy ones.", "lab_check": "Our energies of conducting compounds' boundaries have no lab check, as we found no usable measurement.", "our_tests": "These are of samples from all our crystals. Of 62 boundaries searched again, about three times as long and from other seeds, 4 fell by 3 to 5% in energy and no other by over 1%. In 30, grains 1.7 times as thick changed the energy by 1.3% on average (at most 6.5%), and the excess volume by 0.03 Å (10% of its mean). Relaxing 13 again, with no symmetry and the program's own tolerances and test for saddles, left 12 within 0.5%, while one grain of the other transformed. On six, VASP's r²SCAN was within 3% of our DFT code's in the work of separation, and in the energy within 4%, or 0.003 J/m² for a twin of 0.02.", "doubts": ["Its work of separation is an upper bound, as a larger repeat or a further search may find a weaker cut.", "Some of these results are doubtful; see the notes after them."], "geometry": {"relation": "The upper grain is the lower one turned by 180° about the boundary's normal.", "disorientation_deg": 60.5, "lower_grain's_directions": {"x": "[1-10]", "y": "[77-6]"}, "r²SCAN_lattice_constants_A": [4.586, 4.586, 4.586], "in_series": ["symmetric tilt about [1-10], at 62.4° (the tilt angle, which is 0° on (001))"]}, "boundary_energy_J_m2": {"r²SCAN": 2.28, "PBEsol": 2.616, "RPBE": 2.088}, "work_of_separation_J_m2": {"r²SCAN": 2.64, "PBEsol": 2.8, "RPBE": 2.02}, "agreement": "The methods agree on the sign of the boundary's energy, and span 23% of r²SCAN's value. The methods agree on the sign of the work of separation, and span 30% of r²SCAN's value.", "r²SCAN_plain_faces": {"about": "r²SCAN relaxed the perfect crystal's slab, 14 Å thick or more and in its smallest repeat, at the flat cut on this plane that the potential found weakest. Where the grains' planes differ, it's the mean of their two slabs. The work to those faces is the work of that cleaving less the boundary's energy.", "work_of_cleaving_the_perfect_crystal_J_m2": 4.97, "work_of_separation_to_those_faces_J_m2": 2.69}, "r²SCAN_form": {"about": "A bond joins unlike atoms within 2.87 Å, so any between like atoms go uncounted. An atom is disturbed if its nearest shells, of twelve or more atoms, lie, as a root mean square, over a tenth of the shortest bond from their places in either grain. A hole's radius is the distance from its middle to the nearest nucleus. Counts are for one boundary.", "excess_volume_A3_per_A2": 0.61, "repeat_in_coincidence_cells": 1, "repeat's_area_A2": 43.0, "the_boundary's_plane_is": "no mirror or glide plane", "disturbed_atoms_per_nm2": 58.1, "net_bonds_missing_per_nm2": 13.9, "bonds_cut_in_separation_per_nm2": 25.6, "shortest_distances_A": {"bicrystal": {"N–N": 2.59, "N–Zr": 2.09, "Zr–Zr": 3.01}, "bulk": {"N–N": 3.24, "N–Zr": 2.29, "Zr–Zr": 3.24}}, "roomiest_hole's_radius_A": {"bicrystal": 2.17, "bulk": 1.99}}, "r²SCAN_sites": {"about": "The 12 most disturbed of the boundary's unlike sites, and then the bulk's.", "columns": ["element", "height_over_the_boundary_A", "in_each_repeat", "bonds", "shortest_bond_A", "mean_bond_A", "voronoi_volume_A3", "bader_charge_e"], "rows": [["N", -1.28, 1, 7, 2.28, 2.47, 13.4, -1.88], ["N", 0.83, 1, 4, 2.09, 2.17, 14.7, -1.78], ["N", -0.23, 1, 5, 2.16, 2.23, 12.0, -1.77], ["Zr", 0.85, 1, 5, 2.18, 2.32, 14.3, 1.52], ["Zr", -1.77, 1, 5, 2.27, 2.31, 13.7, 1.51], ["N", -0.8, 1, 6, 2.29, 2.3, 12.1, -1.94], ["Zr", 2.71, 1, 6, 2.09, 2.29, 11.9, 2.25], ["Zr", -3.27, 1, 5, 2.25, 2.48, 15.8, 1.24], ["Zr", 0.08, 1, 5, 2.14, 2.22, 13.8, 2.14], ["N", 2.76, 1, 4, 2.12, 2.18, 15.7, -1.78], ["N", 0.49, 1, 6, 2.24, 2.33, 12.3, -1.89], ["N", 2.35, 1, 5, 2.1, 2.28, 12.7, -1.78], ["Zr", "bulk", null, 6, 2.29, 2.29, 12.1, 1.98], ["N", "bulk", null, 6, 2.29, 2.29, 12.1, -1.98]]}, "r²SCAN_other_forms": [{"repeat_in_coincidence_cells": 1, "boundary_energy_J_m2": 2.325, "excess_volume_A3_per_A2": 0.59}, {"repeat_in_coincidence_cells": 2, "boundary_energy_J_m2": 2.353, "excess_volume_A3_per_A2": 0.64}], "r²SCAN_structure": {"about": "The relaxed bicrystal, in Cartesian Å. One boundary lies at z = 12.93, and the other at about 0.", "cell": [[3.243, 0.0, 0.0], [1.621, 13.271, 0.0], [0.0, 0.0, 25.868]], "atoms": ["Zr 2.43 6.14 0.08", "N 4.05 13.00 0.49", "N 0.81 4.96 0.83", "Zr 4.05 9.09 0.85", "Zr 0.81 1.29 1.09", "N 2.43 10.52 1.65", "N 2.43 2.53 2.35", "Zr 4.05 11.89 2.47", "Zr 0.81 4.04 2.71", "N 4.05 8.04 2.76", "N 0.81 0.02 3.25", "Zr 2.43 9.32 3.56", "N 2.43 5.25 3.78", "Zr 2.43 1.37 4.10", "N 4.05 10.71 4.41", "Zr 4.05 6.73 4.43", "N 0.81 2.73 4.92", "Zr 2.43 12.02 5.32", "N 2.43 8.05 5.43", "Zr 2.43 4.10 5.73", "N 2.43 0.17 6.11", "Zr 4.05 9.49 6.33", "N 0.81 5.53 6.48", "Zr 0.81 1.54 6.96", "N 2.43 10.86 7.26", "Zr 2.43 6.89 7.38", "N 2.43 2.92 7.65", "Zr 4.05 12.25 8.15", "N 4.05 8.25 8.27", "Zr 0.81 4.33 8.43", "N 0.81 0.36 8.94", "Zr 2.43 9.63 9.14", "N 2.43 5.71 9.28", "Zr 2.43 1.74 9.66", "N 4.05 11.03 10.07", "Zr 4.05 6.98 10.19", "Zr 2.43 12.42 11.09", "N 2.43 8.31 11.14", "Zr 2.43 4.44 11.16", "N 0.81 2.86 11.65", "Zr 4.05 9.74 11.96", "N 0.81 5.77 12.13", "Zr 2.43 1.62 12.67", "N 2.43 10.95 12.70", "Zr 2.43 7.13 13.01", "N 0.81 0.27 13.42", "N 4.05 8.31 13.76", "Zr 0.81 4.18 13.78", "Zr 4.05 11.98 14.02", "N 2.43 2.75 14.59", "N 2.43 10.74 15.28", "Zr 0.81 1.38 15.41", "Zr 4.05 9.24 15.64", "N 0.81 5.23 15.69", "N 4.05 13.25 16.18", "Zr 2.43 3.95 16.49", "N 2.43 8.02 16.72", "Zr 2.43 11.90 17.04", "N 0.81 2.56 17.35", "Zr 0.81 6.54 17.36", "N 4.05 10.54 17.85", "Zr 2.43 1.25 18.26", "N 2.43 5.22 18.37", "Zr 2.43 9.17 18.66", "N 2.43 13.10 19.05", "Zr 0.81 3.78 19.27", "N 4.05 7.74 19.41", "Zr 4.05 11.74 19.89", "N 2.43 2.41 20.20", "Zr 2.43 6.38 20.32", "N 2.43 10.35 20.59", "Zr 0.81 1.02 21.09", "N 0.81 5.02 21.20", "Zr 4.05 8.94 21.36", "N 4.05 12.91 21.88", "Zr 2.43 3.64 22.07", "N 2.43 7.56 22.22", "Zr 2.43 11.53 22.60", "N 0.81 2.24 23.00", "Zr 0.81 6.29 23.13", "Zr 2.43 0.85 24.02", "N 2.43 4.96 24.08", "Zr 2.43 8.83 24.10", "N 4.05 10.42 24.59", "Zr 0.81 3.54 24.89", "N 4.05 7.50 25.07", "Zr 2.43 11.65 25.60", "N 2.43 2.33 25.64"]}, "notes_on_the_results": {"doubts": ["Few or none of the search's random starts led straight to this form, so a lower one may well exist.", "The grains are distorted even in their middles (an atom's neighbours lie up to 0.14 Å from their places), so the two boundaries interact. ", "Its other forms may differ from it only in their grains' thickness.", "In r²SCAN and RPBE the cleaved cell is spin-polarised."]}, "run_times": ["search for the boundary's low forms, on the learned potential NEP89 (in LAMMPS) and the learned potential PET-MAD, 4 runs: 923 to 1,194 s each on 16 vCPUs (Intel Xeon).", "r²SCAN relaxation of the bulk, in our DFT code (2 atoms): 17 s on 16 vCPUs (AMD EPYC).", "r²SCAN relaxation of one form of the boundary, with single points of it and of the perfect crystal, in our DFT code, 4 runs (88 atoms): 244 to 383 s each on 16 vCPUs (AMD EPYC).", "r²SCAN relaxation of one form of the boundary, with single points of it and of the perfect crystal, in our DFT code (176 atoms): 1,175 s on 32 vCPUs (Intel Xeon).", "r²SCAN single points of the bicrystal and the perfect crystal, in our DFT code, 3 runs (88 to 176 atoms): 52 to 111 s each on one H100.", "search for the weakest cut, on the learned potential PET-MAD (88 atoms): 90 s on 16 vCPUs (Intel Xeon).", "r²SCAN relaxation and single point of the cleaved cell, in our DFT code, 2 runs (50 to 88 atoms): 95 to 188 s each on one H100.", "PBEsol relaxation of the bulk, in our DFT code (2 atoms): 16 s on 16 vCPUs (AMD EPYC).", "PBEsol single points of the bicrystal and the perfect crystal, in our DFT code (88 atoms): 22 s on one H100.", "PBEsol single point of the cleaved cell, in our DFT code (88 atoms): 27 s on one H100.", "RPBE relaxation of the bulk, in our DFT code (2 atoms): 15 s on 16 vCPUs (AMD EPYC).", "RPBE single points of the bicrystal and the perfect crystal, in our DFT code (88 atoms): 27 s on one H100.", "RPBE single point of the cleaved cell, in our DFT code (88 atoms): 46 s on one H100.", "search for the perfect crystal's weakest flat cut, on the learned potential PET-MAD (50 atoms): 27 s on 8 vCPUs (AMD EPYC)."]}